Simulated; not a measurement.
{"material": "Fdd2 Sr₃As₄(010) on R-3m RbSmO₂(0001)", "family": "junctions of semiconductors and insulators", "design": {"substrate": "RbSmO2", "film": "Sr3As4", "fit": 1}, "method": "One abrupt interface between two stoichiometric slabs in vacuum, at 0 K, with the film strained to the substrate. Indices are on the axes of each space group's standard setting. Each crystal was relaxed beforehand in r²SCAN+rVV10 in VASP. The learned potential PET-MAD ranked its faces and endings, and with D3 chose the arrangement, and but for magnetic metals and some other magnets set the film's thinning and inner displacements and each slab's far face, which DFT holds as they are. r²SCAN+rVV10 in our DFT code (PAW, 480 eV, dipole correction) relaxed up to 6 Å on each side of the interface, and the same atoms of each slab alone, for up to three pairs of endings. The values are those of the pair with the highest work of separation less the cost of its two cuts, which is the potential's less what the bare slabs gain in DFT. Band edges are those of the unstrained bulk crystals in HSE06, plus any spin–orbit shift from r²SCAN in VASP, lined up by the atoms' potentials in each slab's middle, and followed to the interface along any field there.", "check_against_measurements": {"summary": "The valence offsets were compared with published measurements on 103 pairs, whatever face was measured, and the conduction offsets on 40, many of them derived from measured gaps. They were 0.91 and 0.93 eV off (root mean square). Half of the valence offsets were within 0.38 eV, but 19 missed by over 1 eV, and the worst by 3.9 eV. Sorted afterwards, those with a face that is said to be made neutral by a partly filled plane, or with a warning of a field, did no better than predicting no change, and those with a gap of over 6 eV were about 1.2 eV off. The work and the dipole are unchecked. About a fifth of the library was added after this comparison: most of its magnets, ordered alloys and semimetals, every crystal of over 24 atoms, and those with Pr, Nd or a noble gas.", "properties": {"valence offset": {"bar": "missed, with a mean error in a change of 0.92 eV, against a bar of 0.35 and 1.76 for predicting no change", "least_change_taken_as_resolved": "0.95 eV"}, "conduction offset": {"bar": "missed, with a mean error in a change of 0.70 eV, against a bar of 0.35 and 1.42 for predicting no change", "least_change_taken_as_resolved": "0.95 eV"}}}, "known_limit": "Where our DFT code holds a lanthanide's 4f shell in the core, it uses pslibrary's PAW files with an added f projector. That projector was set by agreement with VASP, so a repeat in VASP isn't wholly independent. Our DFT code often warns that a k-mesh, which is shifted off Γ, lacks the crystal's symmetry. For 107 bulk crystals with that warning, the HSE06 gaps were within 0.1 eV of VASP's. Its effect on the slabs is untested.", "warnings": ["The 4f electrons of Sm are held in the core, as for a trivalent atom, by pslibrary's PAW files with an added f projector that was set by agreement with VASP.", "Nothing tests how far the two crystals would react in time, or whether this interface could be grown. Other faces, endings or oxygen contents can give very different values."], "caution": "Some of these results are doubtful; see the notes after them.", "substrate": {"formula": "RbSmO2", "space_group": "R-3m", "lattice_lengths_A": [3.572, 3.572, 19.51], "face": "(0001)", "cells_in_the_ending": 2, "outer_planes_before_relaxing": "Rb, O₂ at 2.1 Å", "on_the_relaxed_bare_face": "each element's outermost atom lies at a depth of 0.0 Å for Rb, 1.7 Å for O and 2.9 Å for Sm", "hse06_gap_eV": 4.88, "r2scan_rvv10_gap_without_spin_orbit_coupling_eV": 3.89, "spin_orbit_coupling_included": true, "bare_ionisation_energy_eV": 2.38, "bare_electron_affinity_eV": -2.51}, "film": {"formula": "Sr3As4", "space_group": "Fdd2", "lattice_lengths_A": [14.872, 17.891, 5.984], "face": "(010)", "cells_in_the_ending": 1, "outer_planes_before_relaxing": "SrAs, SrAs₂ at 1.5 Å, SrAs at 2.9 Å", "on_the_relaxed_bare_face": "each element's outermost atom lies at a depth of 0.0 Å for As and 0.0 Å for Sr", "note": "The lattice lengths are the unstrained crystal's, and the bare levels the strained film's.", "hse06_gap_eV": 1.13, "r2scan_rvv10_gap_without_spin_orbit_coupling_eV": 0.83, "spin_orbit_coupling_included": true, "bare_ionisation_energy_eV": 3.77, "bare_electron_affinity_eV": 2.64}, "fit": "2 cells of Sr₃As₄(010) on 8 of RbSmO₂(0001), with [001] along [1-100], in 88.4 Å² and 166 atoms; the film is strained by +3.4% and −3.9% in the plane and +0.5% along its normal", "values": {"valence_offset_eV": -0.45, "conduction_offset_eV": -4.21, "work_of_separation_J_per_m2": 0.19, "shortest_distance_across_A": 3.5, "interface_dipole_eV": 0.93, "alignment": "staggered (type II), with the lower conduction edge in Sr₃As₄ and the higher valence edge in RbSmO₂"}, "standard_errors": {"valence_offset_eV": 0.2, "conduction_offset_eV": 0.2, "interface_dipole_eV": 0.2}, "definitions": {"valence_offset_eV": "The film's valence edge less the substrate's.", "conduction_offset_eV": "The film's conduction edge less the substrate's.", "work_of_separation_J_per_m2": "The energy to part the interface into two relaxed slabs, with the film still strained.", "shortest_distance_across_A": "The shortest distance between an atom of the substrate and one of the film.", "interface_dipole_eV": "How far joining raises the film's levels against the substrate's, from where a common vacuum level puts them.", "standard_errors": "Rough allowances for tied endings, a field in a slab, charge in r²SCAN's bands or a semimetal's gap on the k-mesh. They aren't statistical, and leave out the method's own error."}, "search": ["the learned potential PET-MAD, with D3's dispersion, relaxed 32 placings, and has a work of separation of 0.31 J/m² for this one", "RbSmO₂(0001) is made neutral by a partly filled outer plane, and ends, before relaxing and in 2 cells of its face, in Rb, O₂ at 2.1 Å", "Sr₃As₄ ends, before relaxing and in one cell of its face, in SrAs, SrAs₂ at 1.5 Å, SrAs at 2.9 Å", "the potential has no spin, and was given Y in place of Sm"], "other_endings": [], "bonding": "shortest distance across 3.50 Å (Sr–Rb, the film's atom first); contacts within 1.17 times their covalent radii and 0.7 Å of both atoms' shortest: Sr–Rb 2.3 per nm² at 3.50–3.62 Å, As–Rb 4.5 per nm² at 3.55–3.66 Å", "structure": {"cell_A": [[-5.358, -3.093, 0.0], [7.144, -12.374, 0.0], [0.0, 0.0, 56.0]], "symbols": "Rb O O Sm Sm O O Rb Rb O O Sm Sm O O Rb Rb O O Sm Sm O O Rb Rb O O Sm Sm O O Rb Rb O O Sm Sm O O Rb Rb O O Sm Sm O O Rb Rb O O Sm Sm O O Rb Rb O O Sm Sm O O Rb Rb O O Sm Sm O O Rb Rb O O Sm Sm O O Rb Rb O O Sm Sm O O Rb Rb O O Sm Sm O O Rb Sr As As Sr As As Sr Sr As As Sr As As Sr Sr As As Sr As As Sr Sr As As Sr As As Sr Sr As As Sr As As Sr Sr As As Sr As As Sr Sr As As Sr As As Sr Sr As As Sr As As Sr Sr As As Sr As As Sr Sr As As Sr As As Sr", "substrate_atoms": 96, "positions_from_the_learned_potential_A": [[1.66, -9.36, 6.76], [0.04, -10.29, 8.69], [3.5, -10.35, 8.57], [3.58, -8.24, 9.65], [1.77, -11.35, 9.78], [1.81, -9.27, 10.87], [5.32, -9.3, 10.82], [3.57, -10.31, 12.9], [0.0, -10.31, 12.9], [1.79, -11.34, 14.98], [3.57, -8.25, 14.98], [5.36, -9.28, 16.16], [1.79, -9.28, 16.16], [3.57, -10.31, 17.33], [-0.0, -10.31, 17.33], [3.57, -8.25, 19.41], [1.79, -11.34, 19.41], [1.76, -9.29, 21.41], [-0.0, -12.35, 21.44], [-0.04, -10.33, 22.61], [3.57, -10.31, 22.55], [3.5, -8.29, 23.65], [1.81, -11.32, 23.67], [1.58, -9.35, 25.54], [-0.13, -6.27, 6.76], [-1.74, -7.19, 8.69], [1.71, -7.26, 8.57], [1.8, -5.15, 9.65], [-0.02, -8.26, 9.78], [0.02, -6.17, 10.87], [3.53, -6.21, 10.82], [1.79, -7.22, 12.9], [-1.79, -7.22, 12.9], [0.0, -8.25, 14.98], [1.79, -5.16, 14.98], [3.57, -6.19, 16.16], [0.0, -6.19, 16.16], [1.79, -7.22, 17.33], [-1.79, -7.22, 17.33], [1.79, -5.16, 19.41], [0.0, -8.25, 19.41], [-0.02, -6.19, 21.41], [-1.76, -9.28, 21.45], [-1.8, -7.21, 22.68], [1.79, -7.21, 22.54], [1.75, -5.17, 23.58], [0.04, -8.21, 23.69], [0.28, -6.06, 25.64], [-1.92, -3.17, 6.76], [-3.53, -4.1, 8.69], [-0.08, -4.17, 8.57], [0.01, -2.06, 9.65], [-1.81, -5.17, 9.78], [-1.76, -3.08, 10.87], [1.74, -3.12, 10.82], [0.0, -4.12, 12.9], [-3.57, -4.12, 12.9], [-1.79, -5.16, 14.98], [0.0, -2.06, 14.98], [1.79, -3.09, 16.16], [-1.79, -3.09, 16.16], [-0.0, -4.12, 17.33], [-3.57, -4.12, 17.33], [0.0, -2.06, 19.41], [-1.79, -5.16, 19.41], [-1.8, -3.1, 21.38], [-3.52, -6.16, 21.45], [-3.57, -4.12, 22.66], [0.02, -4.12, 22.51], [-0.03, -2.07, 23.56], [-1.7, -5.09, 23.74], [-1.49, -2.86, 25.5], [3.44, -12.45, 6.76], [1.83, -13.38, 8.69], [5.28, -13.45, 8.57], [5.37, -11.34, 9.65], [3.55, -14.45, 9.78], [3.59, -12.36, 10.87], [7.1, -12.4, 10.82], [5.36, -13.4, 12.9], [1.79, -13.4, 12.9], [3.57, -14.44, 14.98], [5.36, -11.34, 14.98], [7.14, -12.37, 16.16], [3.57, -12.37, 16.16], [5.36, -13.4, 17.33], [1.79, -13.4, 17.33], [5.36, -11.34, 19.41], [3.57, -14.44, 19.41], [3.54, -12.38, 21.39], [1.81, -15.44, 21.43], [1.75, -13.43, 22.62], [5.36, -13.38, 22.49], [5.3, -11.38, 23.58], [3.64, -14.4, 23.67], [3.54, -12.4, 25.55], [-0.03, -2.51, 49.19], [-3.17, -3.24, 49.24], [-0.08, -5.44, 48.0], [-2.16, -8.18, 47.63], [2.03, -15.29, 47.75], [0.7, -3.66, 46.4], [-2.5, -4.2, 46.31], [0.63, -6.46, 44.83], [4.75, -13.74, 44.72], [-2.01, -5.33, 43.37], [0.06, -2.71, 43.32], [-3.25, -3.17, 43.28], [-0.02, -5.52, 41.9], [4.23, -12.7, 41.81], [-2.46, -4.2, 40.34], [-0.47, -1.65, 40.25], [-2.8, -7.03, 38.87], [0.51, -6.57, 38.82], [-2.46, -1.47, 38.78], [-1.97, -5.21, 37.41], [0.19, -2.6, 37.32], [-2.04, -8.01, 35.84], [2.05, -15.27, 35.75], [0.67, -3.79, 34.37], [-2.62, -4.25, 34.33], [-0.57, -1.62, 34.28], [-2.68, -7.05, 32.92], [1.58, -14.24, 32.84], [0.14, -2.65, 31.36], [-3.14, -3.24, 31.26], [-0.06, -5.59, 29.84], [-2.25, -8.08, 30.02], [-5.05, -2.99, 29.65], [0.57, -3.69, 28.38], [-2.6, -4.51, 28.55], [0.86, -10.25, 49.19], [3.09, -7.89, 49.24], [0.81, -13.17, 48.0], [4.09, -12.82, 47.63], [1.14, -7.56, 47.75], [1.59, -11.39, 46.4], [3.75, -8.84, 46.31], [1.53, -14.19, 44.83], [-1.5, -9.1, 44.72], [4.24, -9.97, 43.37], [0.96, -10.44, 43.32], [3.0, -7.81, 43.28], [0.88, -13.25, 41.9], [-2.02, -8.06, 41.81], [3.79, -8.84, 40.34], [0.43, -9.39, 40.25], [3.45, -11.67, 38.87], [1.4, -14.31, 38.82], [-1.56, -9.2, 38.78], [4.28, -9.85, 37.41], [1.08, -10.33, 37.32], [4.21, -12.65, 35.84], [1.15, -7.54, 35.75], [1.56, -11.52, 34.37], [3.63, -8.89, 34.33], [0.32, -9.36, 34.28], [3.59, -11.67, 32.95], [0.67, -6.52, 32.81], [1.11, -10.34, 31.36], [3.12, -7.83, 31.2], [0.95, -13.22, 29.89], [4.1, -12.7, 30.1], [1.19, -7.69, 29.55], [1.71, -11.35, 28.44], [3.93, -8.97, 28.5]], "relaxed_positions_A": [[1.66, -9.36, 6.76], [0.04, -10.29, 8.69], [3.5, -10.35, 8.57], [3.58, -8.24, 9.65], [1.77, -11.35, 9.78], [1.81, -9.27, 10.87], [5.32, -9.3, 10.82], [3.57, -10.31, 12.9], [0.0, -10.31, 12.9], [1.79, -11.34, 14.98], [3.57, -8.25, 14.98], [5.36, -9.28, 16.16], [1.79, -9.28, 16.16], [3.57, -10.31, 17.33], [0.0, -10.31, 17.33], [3.57, -8.25, 19.41], [1.79, -11.34, 19.41], [1.74, -9.3, 21.46], [0.02, -12.35, 21.51], [-0.04, -10.33, 22.72], [3.57, -10.31, 22.6], [3.49, -8.29, 23.82], [1.83, -11.31, 23.85], [1.64, -9.31, 25.61], [-0.13, -6.27, 6.76], [-1.74, -7.19, 8.69], [1.71, -7.26, 8.57], [1.8, -5.15, 9.65], [-0.02, -8.26, 9.78], [0.02, -6.17, 10.87], [3.53, -6.21, 10.82], [1.79, -7.22, 12.9], [-1.79, -7.22, 12.9], [0.0, -8.25, 14.98], [1.79, -5.16, 14.98], [3.57, -6.19, 16.16], [0.0, -6.19, 16.16], [1.79, -7.22, 17.33], [-1.79, -7.22, 17.33], [1.79, -5.16, 19.41], [0.0, -8.25, 19.41], [-0.04, -6.21, 21.46], [-1.76, -9.26, 21.52], [-1.8, -7.21, 22.78], [1.79, -7.21, 22.59], [1.73, -5.18, 23.73], [0.06, -8.21, 23.87], [0.26, -6.06, 25.69], [-1.92, -3.17, 6.76], [-3.53, -4.1, 8.69], [-0.08, -4.17, 8.57], [0.01, -2.06, 9.65], [-1.81, -5.17, 9.78], [-1.76, -3.08, 10.87], [1.74, -3.12, 10.82], [0.0, -4.12, 12.9], [-3.57, -4.12, 12.9], [-1.79, -5.16, 14.98], [0.0, -2.06, 14.98], [1.79, -3.09, 16.16], [-1.79, -3.09, 16.16], [0.0, -4.12, 17.33], [-3.57, -4.12, 17.33], [0.0, -2.06, 19.41], [-1.79, -5.16, 19.41], [-1.82, -3.12, 21.43], [-3.51, -6.16, 21.52], [-3.56, -4.11, 22.75], [0.02, -4.12, 22.55], [-0.04, -2.07, 23.69], [-1.69, -5.07, 23.92], [-1.46, -2.82, 25.56], [3.44, -12.45, 6.76], [1.83, -13.38, 8.69], [5.28, -13.45, 8.57], [5.37, -11.34, 9.65], [3.55, -14.45, 9.78], [3.59, -12.36, 10.87], [7.1, -12.4, 10.82], [5.36, -13.4, 12.9], [1.79, -13.4, 12.9], [3.57, -14.44, 14.98], [5.36, -11.34, 14.98], [7.14, -12.37, 16.16], [3.57, -12.37, 16.16], [5.36, -13.4, 17.33], [1.79, -13.4, 17.33], [5.36, -11.34, 19.41], [3.57, -14.44, 19.41], [3.52, -12.38, 21.44], [1.83, -15.43, 21.49], [1.76, -13.42, 22.74], [5.36, -13.38, 22.52], [5.29, -11.39, 23.73], [3.67, -14.38, 23.85], [3.62, -12.36, 25.61], [0.0, -2.51, 49.2], [-3.13, -3.24, 49.25], [-0.04, -5.44, 48.01], [-2.12, -8.18, 47.64], [2.07, -15.29, 47.76], [0.73, -3.66, 46.41], [-2.46, -4.2, 46.32], [0.67, -6.45, 44.84], [4.79, -13.74, 44.73], [-1.97, -5.33, 43.38], [0.1, -2.7, 43.33], [-3.21, -3.17, 43.29], [0.02, -5.52, 41.91], [4.27, -12.7, 41.82], [-2.43, -4.19, 40.34], [-0.43, -1.65, 40.25], [-2.76, -7.03, 38.88], [0.55, -6.57, 38.83], [-2.42, -1.46, 38.79], [-1.93, -5.21, 37.41], [0.23, -2.59, 37.33], [-2.0, -8.01, 35.85], [2.09, -15.27, 35.76], [0.71, -3.78, 34.38], [-2.58, -4.25, 34.34], [-0.53, -1.62, 34.29], [-2.66, -7.06, 32.93], [1.62, -14.25, 32.84], [0.15, -2.65, 31.36], [-3.12, -3.28, 31.23], [-0.1, -5.58, 29.91], [-2.25, -8.09, 29.98], [-5.07, -3.0, 29.68], [0.59, -3.72, 28.46], [-2.62, -4.52, 28.4], [0.9, -10.24, 49.2], [3.12, -7.88, 49.25], [0.85, -13.17, 48.01], [4.13, -12.82, 47.64], [1.17, -7.56, 47.76], [1.63, -11.39, 46.41], [3.79, -8.84, 46.32], [1.56, -14.19, 44.84], [-1.46, -9.1, 44.73], [4.28, -9.97, 43.38], [0.99, -10.44, 43.33], [3.04, -7.81, 43.29], [0.91, -13.25, 41.91], [-1.98, -8.06, 41.82], [3.82, -8.83, 40.34], [0.46, -9.38, 40.25], [3.49, -11.67, 38.88], [1.44, -14.3, 38.83], [-1.53, -9.2, 38.79], [4.32, -9.85, 37.41], [1.12, -10.33, 37.33], [4.25, -12.65, 35.85], [1.19, -7.54, 35.76], [1.6, -11.52, 34.38], [3.67, -8.89, 34.34], [0.36, -9.35, 34.29], [3.61, -11.68, 32.96], [0.71, -6.53, 32.81], [1.13, -10.34, 31.36], [3.16, -7.86, 31.19], [0.92, -13.22, 29.95], [4.09, -12.73, 30.06], [1.21, -7.68, 29.59], [1.7, -11.38, 28.49], [3.95, -8.97, 28.38]], "largest_force_eV_per_A": 0.041}, "notes_on_the_results": {"warnings": ["Alone, the slab of RbSmO₂ has states deep in its gap, as a face that isn't fully reconstructed does. Its bare levels, the dipole and the work may therefore be far from a real surface's, and so may the line-up where the crystals hardly bond.", "In r²SCAN's narrower gaps the two crystals' bands overlap, so charge that passes between them may make the offsets too small."]}, "run_times": ["structure search with the learned potential PET-MAD and D3 (166 atoms): 233 s on 16 vCPUs (AMD EPYC).", "r²SCAN+rVV10 potentials and edges of a bulk crystal in our DFT code, 2 runs (4 to 14 atoms): 6 to 22 s each on 16 vCPUs (AMD EPYC, Intel Xeon).", "HSE06 band edges of a bulk crystal in our DFT code (4 atoms): 40 s on 16 vCPUs (AMD EPYC).", "HSE06 band edges of a bulk crystal in our DFT code (14 atoms): 25 s on 16 vCPUs (AMD EPYC).", "r²SCAN+rVV10 relaxation of a slab in our DFT code, 4 runs (70 to 166 atoms): 159 to 3,911 s each on 16 vCPUs (Intel Xeon).", "r²SCAN+rVV10 single point of a slab in our DFT code, 3 runs (70 to 166 atoms): 76 to 1,302 s each on 16 vCPUs (Intel Xeon)."]}